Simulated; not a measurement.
{"material": "I4/m Ti₅Se₄(100) on P4₂/mnm MgTa₂O₆(101)", "family": "metals on semiconductors and insulators", "design": {"substrate": "MgTa2O6", "film": "Ti5Se4", "fit": 1}, "method": "One abrupt interface between two stoichiometric slabs in vacuum, at 0 K, with the film strained to the substrate. Indices are on the axes of each space group's standard setting. Each crystal was relaxed beforehand in r²SCAN+rVV10 in VASP. The learned potential PET-MAD ranked its faces and endings, and with D3 chose the arrangement, and but for magnetic metals and some other magnets set the film's thinning and inner displacements and each slab's far face, which DFT holds as they are. r²SCAN+rVV10 in our DFT code (PAW, 480 eV, dipole correction) relaxed up to 6 Å on each side of the interface, and the same atoms of each slab alone, for up to three pairs of endings. The values are those of the pair with the highest work of separation less the cost of its two cuts, which is the potential's less what the bare slabs gain in DFT. Band edges are those of the unstrained bulk crystals in HSE06, plus any spin–orbit shift from r²SCAN in VASP, lined up by the atoms' potentials in each slab's middle, and followed to the interface along any field there.", "check_against_measurements": {"summary": "The barriers were compared with published measurements on 249 pairs, whatever face was measured and with a pair's two barriers related by its measured gap, and were 0.45 eV off for electrons and 0.53 for holes (root mean square), with the largest misses on wide gaps. Their differences between two substrates under one metal beat predicting none, though for electrons only narrowly without the gaps of over 5 eV, but those between two metals on one substrate didn't: they were 0.44 eV off against 0.38, though 70% of those measured at 0.2 eV or more had the right sign. The works were compared with those of 62 pairs, mostly from liquid drops on ceramics or glass and then raised by 28% (the median by which the solid metals' calculated surface energies exceed their liquids' measured surface tensions), and were 0.76 J/m² too high on average, most of all on nitrides, SiC and diamond, and their differences were worse than predicting none (1.04 against 0.54 J/m²). The dipole is unchecked. Where two metals' barriers were calculated to differ by 0.65 eV or more, the measured difference was typically a third of that, so a ranking of metals is the calculation's, and may not hold in real contacts. The 25 electron barriers that were calculated at 0.6 eV or less, with 1.5 eV or more for holes, were 0.5 eV too low on average. About a fifth of the library was added after this comparison: most of its magnets, ordered alloys and semimetals, every crystal of over 24 atoms, and those with Pr, Nd or a noble gas. Eleven electron barriers with those metals, seven of them Cr's, were then 0.77 eV off, or 0.43 without Cr on BN, which was 2.2 eV too low. Three more were stopped unfinished.", "properties": {"electron barrier": {"bar": "missed, with an error in a change of substrate of 0.63 eV, against a bar of 0.40 and 1.31 for predicting no change", "least_change_taken_as_resolved": "0.65 eV"}, "hole barrier": {"bar": "missed, with an error in a change of substrate of 0.80 eV, against a bar of 0.40 and 1.71 for predicting no change", "least_change_taken_as_resolved": "0.8 eV"}}, "failed": {"a barrier's change between two metals on one substrate": "an error of 0.44 eV, against a bar of 0.40 and 0.38 for predicting no change", "work of separation": "an error in a change of 1.04 J/m², against a bar of 0.45 and 0.54 for predicting no change"}}, "known_limit": "Against measurements of liquid metals on crystals with a gap, this method's works of separation did worse than predicting no change. They are those of ideal, clean faces, and can be many times the measured ones, above all on diamond, SiC and nitrides.", "warnings": ["Nothing tests how far the two crystals would react in time, or whether this interface could be grown. Other faces, endings or oxygen contents can give very different values."], "caution": "Some of these results are doubtful; see the notes after them.", "substrate": {"formula": "MgTa2O6", "space_group": "P4_2/mnm", "lattice_lengths_A": [4.706, 4.706, 9.176], "face": "(101)", "cells_in_the_ending": 1, "outer_planes_before_relaxing": "MgO₂, Ta₂O₄ at 1.5 Å, Ta₂O₄ at 2.9 Å (the cut goes through a plane of Mg₂O₄, and leaves it partly filled, with MgO₂)", "on_the_relaxed_bare_face": "each element's outermost atom lies at a depth of 0.0 Å for O, 0.4 Å for Mg and 1.5 Å for Ta", "hse06_gap_eV": 4.44, "r2scan_rvv10_gap_without_spin_orbit_coupling_eV": 3.41, "spin_orbit_coupling_included": true, "bare_ionisation_energy_eV": 7.89, "bare_electron_affinity_eV": 3.44}, "film": {"formula": "Ti5Se4", "space_group": "I4/m", "lattice_lengths_A": [9.658, 9.658, 3.485], "face": "(100)", "cells_in_the_ending": 1, "outer_planes_before_relaxing": "Se, Ti at 0.8 Å, Ti at 1.4 Å, Se at 2.1 Å", "on_the_relaxed_bare_face": "each element's outermost atom lies at a depth of 0.0 Å for Se and 0.9 Å for Ti", "note": "The lattice lengths are the unstrained crystal's, and the bare levels the strained film's.", "bare_work_function_eV": 3.44}, "fit": "3 cells of Ti₅Se₄(100) on 2 of MgTa₂O₆(101), with [010] along [010], in 97.1 Å² and 261 atoms; the film is strained by −1.4% and −2.5% in the plane and +1.9% along its normal", "values": {"electron_barrier_eV": 0.44, "hole_barrier_eV": 4.0, "work_of_separation_J_per_m2": 0.77, "shortest_distance_across_A": 1.97, "interface_dipole_eV": -0.44}, "standard_errors": {}, "definitions": {"electron_barrier_eV": "The substrate's conduction edge less the Fermi level.", "hole_barrier_eV": "The Fermi level less the substrate's valence edge.", "work_of_separation_J_per_m2": "The energy to part the interface into two relaxed slabs, with the film still strained.", "shortest_distance_across_A": "The shortest distance between an atom of the substrate and one of the film.", "interface_dipole_eV": "How far joining raises the film's levels against the substrate's, from where a common vacuum level puts them."}, "search": ["the learned potential PET-MAD, with D3's dispersion, relaxed 32 placings, and has a work of separation of 0.92 J/m² for this one", "MgTa₂O₆ ends, before relaxing and in one cell of its face, in MgO₂, Ta₂O₄ at 1.5 Å, Ta₂O₄ at 2.9 Å (the cut goes through a plane of Mg₂O₄, and leaves it partly filled, with MgO₂)", "Ti₅Se₄ ends, before relaxing and in one cell of its face, in Se, Ti at 0.8 Å, Ti at 1.4 Å, Se at 2.1 Å"], "other_endings": [], "bonding": "shortest distance across 1.97 Å (Ti–O, the film's atom first); contacts within 1.17 times their covalent radii and 0.7 Å of both atoms' shortest: Ti–O 3.1 per nm² at 1.97–2.14 Å, Se–Ta 1.0 per nm² at 2.51 Å, Se–Mg 1.0 per nm² at 2.74 Å, Ti–Mg 1.0 per nm² at 3.35 Å", "structure": {"cell_A": [[9.411, 0.0, 0.0], [0.0, 10.312, 0.0], [0.0, 0.0, 50.4]], "symbols": "O Mg O O O Ta Ta O O O O Ta Ta O O O O Mg Mg O O O O Ta Ta O O O O Ta Ta O O O O Mg Mg O O O O Ta Ta O O O O Ta Ta O O O O Mg Mg O O O O Ta Ta O O O O Ta Ta O O O O Mg Mg O O O O Ta Ta O O O O Ta Ta O O O Mg O O Mg O O O Ta Ta O O O O Ta Ta O O O O Mg Mg O O O O Ta Ta O O O O Ta Ta O O O O Mg Mg O O O O Ta Ta O O O O Ta Ta O O O O Mg Mg O O O O Ta Ta O O O O Ta Ta O O O O Mg Mg O O O O Ta Ta O O O O Ta Ta O O O Mg O Se Ti Ti Se Ti Se Ti Ti Se Se Ti Ti Se Ti Se Ti Ti Se Se Ti Ti Se Ti Se Ti Ti Se Se Ti Ti Se Ti Se Ti Ti Se Se Ti Ti Se Ti Se Ti Ti Se Se Ti Ti Se Ti Se Ti Ti Se Se Ti Ti Se Ti Se Ti Ti Se Se Ti Ti Se Ti Se Ti Ti Se Se Ti Ti Se Ti Se Ti Ti Se", "substrate_atoms": 180, "positions_from_the_learned_potential_A": [[4.17, 10.28, 6.61], [0.15, 1.8, 7.02], [1.29, 3.39, 6.79], [3.35, 2.4, 8.18], [3.88, 7.61, 7.95], [9.25, 9.39, 8.16], [2.14, 4.16, 8.23], [1.37, 5.85, 8.23], [1.13, 0.64, 8.36], [3.34, 10.02, 9.44], [3.77, 4.89, 9.16], [0.02, 6.63, 9.43], [2.4, 1.44, 9.57], [1.37, 3.18, 9.66], [1.0, 8.35, 9.52], [3.75, 2.05, 10.86], [3.34, 7.14, 10.79], [9.37, 3.93, 10.93], [2.32, 8.99, 10.93], [0.97, 5.75, 10.99], [1.41, 0.57, 11.06], [3.24, 4.54, 12.21], [3.81, 9.69, 12.22], [0.0, 1.16, 12.31], [2.35, 6.31, 12.31], [1.4, 8.03, 12.5], [0.95, 2.88, 12.5], [3.3, 1.85, 13.53], [3.76, 7.01, 13.53], [0.0, 8.73, 13.71], [2.35, 3.57, 13.71], [1.46, 5.35, 13.81], [0.9, 0.2, 13.81], [3.76, 4.16, 14.99], [3.3, 9.31, 14.99], [0.0, 6.02, 15.11], [2.35, 0.86, 15.11], [0.95, 7.88, 15.22], [1.4, 2.72, 15.22], [3.25, 6.68, 16.4], [3.81, 1.53, 16.4], [0.0, 3.3, 16.5], [2.35, 8.46, 16.5], [1.4, 10.18, 16.68], [0.95, 5.02, 16.68], [3.3, 4.0, 17.72], [3.76, 9.16, 17.72], [0.0, 0.57, 17.9], [2.35, 5.72, 17.9], [1.46, 7.5, 18.0], [0.9, 2.34, 18.0], [3.76, 6.3, 19.18], [3.3, 1.15, 19.18], [0.0, 8.16, 19.29], [2.35, 3.01, 19.29], [0.95, 10.03, 19.41], [1.4, 4.87, 19.41], [3.25, 8.83, 20.59], [3.81, 3.67, 20.59], [0.0, 5.45, 20.68], [2.35, 0.3, 20.68], [1.4, 2.01, 20.87], [0.95, 7.17, 20.87], [3.3, 6.15, 21.9], [3.76, 0.99, 21.9], [9.4, 2.71, 22.06], [2.38, 7.87, 22.02], [1.49, 9.64, 22.22], [0.87, 4.48, 22.23], [3.81, 8.43, 23.33], [3.29, 3.27, 23.42], [9.4, 0.01, 23.42], [2.35, 5.12, 23.44], [0.95, 1.86, 23.63], [1.44, 6.97, 23.55], [3.32, 0.63, 24.84], [3.75, 5.79, 24.79], [9.41, 7.53, 24.7], [2.31, 2.44, 24.92], [1.39, 4.13, 25.28], [0.91, 9.31, 25.02], [3.38, 8.35, 25.97], [3.72, 3.15, 26.12], [9.18, 4.88, 26.2], [2.23, 9.98, 26.13], [1.58, 1.42, 26.49], [0.87, 6.66, 26.22], [3.18, 5.53, 27.54], [2.35, 7.26, 27.26], [1.99, 9.18, 27.89], [8.88, 10.28, 6.61], [4.86, 1.8, 7.02], [6.0, 3.39, 6.79], [8.05, 2.4, 8.18], [8.59, 7.61, 7.95], [4.54, 9.39, 8.16], [6.85, 4.16, 8.23], [6.07, 5.85, 8.23], [5.84, 0.64, 8.36], [8.05, 10.02, 9.44], [8.48, 4.89, 9.16], [4.72, 6.63, 9.43], [7.1, 1.44, 9.57], [6.07, 3.18, 9.66], [5.71, 8.35, 9.52], [8.46, 2.05, 10.86], [8.04, 7.14, 10.79], [4.66, 3.93, 10.93], [7.02, 8.99, 10.93], [5.68, 5.75, 10.99], [6.12, 0.57, 11.06], [7.95, 4.54, 12.21], [8.51, 9.69, 12.22], [4.71, 1.16, 12.31], [7.06, 6.31, 12.31], [6.11, 8.03, 12.5], [5.66, 2.88, 12.5], [8.01, 1.85, 13.53], [8.46, 7.01, 13.53], [4.71, 8.73, 13.71], [7.06, 3.57, 13.71], [6.16, 5.35, 13.81], [5.6, 0.2, 13.81], [8.46, 4.16, 14.99], [8.01, 9.31, 14.99], [4.71, 6.02, 15.11], [7.06, 0.86, 15.11], [5.66, 7.88, 15.22], [6.11, 2.72, 15.22], [7.96, 6.68, 16.4], [8.51, 1.53, 16.4], [4.71, 3.3, 16.5], [7.06, 8.46, 16.5], [6.11, 10.18, 16.68], [5.66, 5.02, 16.68], [8.01, 4.0, 17.72], [8.46, 9.16, 17.72], [4.71, 0.57, 17.9], [7.06, 5.72, 17.9], [6.16, 7.5, 18.0], [5.6, 2.34, 18.0], [8.46, 6.3, 19.18], [8.01, 1.15, 19.18], [4.71, 8.16, 19.29], [7.06, 3.01, 19.29], [5.66, 10.03, 19.41], [6.11, 4.87, 19.41], [7.96, 8.83, 20.59], [8.51, 3.67, 20.59], [4.71, 5.45, 20.68], [7.06, 0.3, 20.68], [6.11, 2.01, 20.87], [5.66, 7.17, 20.87], [8.01, 6.15, 21.9], [8.46, 0.99, 21.9], [4.69, 2.7, 22.07], [7.06, 7.87, 22.02], [6.18, 9.64, 22.22], [5.56, 4.48, 22.22], [8.51, 8.48, 23.27], [8.01, 3.27, 23.42], [4.7, 10.3, 23.47], [7.01, 5.11, 23.42], [5.67, 1.85, 23.63], [6.15, 7.01, 23.58], [8.09, 0.63, 24.86], [8.4, 5.79, 24.74], [4.73, 7.51, 24.8], [7.03, 2.43, 24.92], [6.06, 4.12, 25.18], [5.66, 9.3, 25.15], [8.07, 8.27, 25.91], [8.38, 3.2, 26.16], [4.54, 4.8, 26.28], [7.05, 9.97, 26.19], [6.33, 1.41, 26.44], [5.65, 6.58, 26.3], [8.34, 5.6, 27.69], [7.25, 7.2, 27.38], [7.19, 9.31, 28.01], [3.97, 7.46, 43.79], [5.63, 9.18, 42.86], [2.8, 5.74, 42.26], [7.16, 7.46, 41.73], [4.52, 7.46, 41.12], [1.84, 7.46, 40.61], [6.4, 9.18, 39.91], [3.26, 5.74, 39.26], [8.69, 9.18, 38.86], [5.07, 7.46, 38.52], [1.07, 7.46, 38.13], [7.39, 7.46, 37.48], [2.46, 9.18, 36.8], [9.24, 9.18, 36.24], [6.61, 9.18, 35.69], [1.68, 7.46, 35.0], [8.0, 7.47, 34.34], [4.0, 7.47, 33.98], [0.38, 9.18, 33.62], [5.8, 9.17, 33.24], [2.68, 5.75, 32.6], [7.22, 7.53, 31.83], [4.54, 7.5, 31.41], [1.9, 7.38, 30.74], [6.41, 9.31, 29.94], [3.45, 5.58, 29.52], [4.95, 7.54, 28.86], [3.97, 0.58, 43.79], [5.63, 2.3, 42.86], [2.8, 9.18, 42.26], [7.16, 0.58, 41.73], [4.52, 0.58, 41.12], [1.84, 0.58, 40.61], [6.4, 2.3, 39.91], [3.26, 9.18, 39.26], [8.69, 2.31, 38.86], [5.07, 0.58, 38.52], [1.07, 0.59, 38.13], [7.39, 0.59, 37.48], [2.46, 2.31, 36.8], [9.24, 2.3, 36.24], [6.61, 2.3, 35.69], [1.68, 0.59, 35.0], [8.0, 0.58, 34.35], [3.99, 0.58, 33.97], [0.37, 2.31, 33.63], [5.81, 2.28, 33.21], [2.68, 9.17, 32.56], [7.21, 0.54, 31.87], [4.51, 0.58, 31.37], [1.83, 0.64, 30.83], [6.23, 2.16, 30.23], [3.11, 9.26, 29.52], [4.81, 0.6, 28.72], [3.97, 4.02, 43.79], [5.63, 5.74, 42.86], [2.8, 2.3, 42.26], [7.16, 4.02, 41.73], [4.52, 4.02, 41.12], [1.84, 4.02, 40.61], [6.4, 5.74, 39.91], [3.26, 2.3, 39.26], [8.69, 5.74, 38.86], [5.07, 4.02, 38.52], [1.07, 4.03, 38.13], [7.39, 4.03, 37.48], [2.46, 5.75, 36.8], [9.24, 5.74, 36.24], [6.61, 5.74, 35.69], [1.68, 4.03, 35.0], [8.0, 4.02, 34.35], [4.02, 4.03, 33.98], [0.36, 5.75, 33.63], [5.82, 5.78, 33.19], [2.68, 2.32, 32.6], [7.22, 4.01, 31.86], [4.57, 4.0, 31.35], [1.89, 4.05, 30.81], [6.3, 5.8, 30.25], [3.39, 2.37, 29.66], [5.45, 3.97, 28.66]], "relaxed_positions_A": [[4.17, 10.28, 6.61], [0.15, 1.8, 7.02], [1.29, 3.39, 6.79], [3.35, 2.4, 8.18], [3.88, 7.61, 7.95], [9.25, 9.39, 8.16], [2.14, 4.16, 8.23], [1.37, 5.85, 8.23], [1.13, 0.64, 8.36], [3.34, 10.02, 9.44], [3.77, 4.89, 9.16], [0.02, 6.63, 9.43], [2.4, 1.44, 9.57], [1.37, 3.18, 9.66], [1.0, 8.35, 9.52], [3.75, 2.05, 10.86], [3.34, 7.14, 10.79], [9.37, 3.93, 10.93], [2.32, 8.99, 10.93], [0.97, 5.75, 10.99], [1.41, 0.57, 11.06], [3.24, 4.54, 12.21], [3.81, 9.69, 12.22], [0.0, 1.16, 12.31], [2.35, 6.31, 12.31], [1.4, 8.03, 12.5], [0.95, 2.88, 12.5], [3.3, 1.85, 13.53], [3.76, 7.01, 13.53], [0.0, 8.73, 13.71], [2.35, 3.57, 13.71], [1.46, 5.35, 13.81], [0.9, 0.2, 13.81], [3.76, 4.16, 14.99], [3.3, 9.31, 14.99], [0.0, 6.02, 15.11], [2.35, 0.86, 15.11], [0.95, 7.88, 15.22], [1.4, 2.72, 15.22], [3.25, 6.68, 16.4], [3.81, 1.53, 16.4], [0.0, 3.3, 16.5], [2.35, 8.46, 16.5], [1.4, 10.18, 16.68], [0.95, 5.02, 16.68], [3.3, 4.0, 17.72], [3.76, 9.16, 17.72], [0.0, 0.57, 17.9], [2.35, 5.72, 17.9], [1.46, 7.5, 18.0], [0.9, 2.34, 18.0], [3.76, 6.3, 19.18], [3.3, 1.15, 19.18], [0.0, 8.16, 19.29], [2.35, 3.01, 19.29], [0.95, 10.03, 19.41], [1.4, 4.87, 19.41], [3.25, 8.83, 20.59], [3.81, 3.67, 20.59], [0.0, 5.45, 20.68], [2.35, 0.3, 20.68], [1.4, 2.01, 20.87], [0.95, 7.17, 20.87], [3.3, 6.15, 21.9], [3.76, 0.99, 21.9], [9.39, 2.72, 22.11], [2.39, 7.88, 22.08], [1.48, 9.66, 22.2], [0.89, 4.49, 22.21], [3.79, 8.43, 23.34], [3.3, 3.28, 23.41], [9.39, 0.04, 23.46], [2.36, 5.13, 23.49], [0.96, 1.89, 23.62], [1.4, 6.98, 23.54], [3.33, 0.67, 24.84], [3.78, 5.79, 24.8], [9.38, 7.56, 24.73], [2.32, 2.47, 24.96], [1.41, 4.16, 25.26], [0.92, 9.32, 25.04], [3.37, 8.35, 25.98], [3.73, 3.14, 26.14], [9.22, 4.91, 26.25], [2.25, 10.0, 26.14], [1.54, 1.44, 26.44], [0.87, 6.72, 26.22], [3.05, 5.61, 27.47], [2.29, 7.35, 27.35], [2.04, 9.28, 27.91], [8.88, 10.28, 6.61], [4.86, 1.8, 7.02], [6.0, 3.39, 6.79], [8.05, 2.4, 8.18], [8.59, 7.61, 7.95], [4.54, 9.39, 8.16], [6.85, 4.16, 8.23], [6.07, 5.85, 8.23], [5.84, 0.64, 8.36], [8.05, 10.02, 9.44], [8.48, 4.89, 9.16], [4.72, 6.63, 9.43], [7.1, 1.44, 9.57], [6.07, 3.18, 9.66], [5.71, 8.35, 9.52], [8.46, 2.05, 10.86], [8.04, 7.14, 10.79], [4.66, 3.93, 10.93], [7.02, 8.99, 10.93], [5.68, 5.75, 10.99], [6.12, 0.57, 11.06], [7.95, 4.54, 12.21], [8.51, 9.69, 12.22], [4.71, 1.16, 12.31], [7.06, 6.31, 12.31], [6.11, 8.03, 12.5], [5.66, 2.88, 12.5], [8.01, 1.85, 13.53], [8.46, 7.01, 13.53], [4.71, 8.73, 13.71], [7.06, 3.57, 13.71], [6.16, 5.35, 13.81], [5.6, 0.2, 13.81], [8.46, 4.16, 14.99], [8.01, 9.31, 14.99], [4.71, 6.02, 15.11], [7.06, 0.86, 15.11], [5.66, 7.88, 15.22], [6.11, 2.72, 15.22], [7.96, 6.68, 16.4], [8.51, 1.53, 16.4], [4.71, 3.3, 16.5], [7.06, 8.46, 16.5], [6.11, 10.18, 16.68], [5.66, 5.02, 16.68], [8.01, 4.0, 17.72], [8.46, 9.16, 17.72], [4.71, 0.57, 17.9], [7.06, 5.72, 17.9], [6.16, 7.5, 18.0], [5.6, 2.34, 18.0], [8.46, 6.3, 19.18], [8.01, 1.15, 19.18], [4.71, 8.16, 19.29], [7.06, 3.01, 19.29], [5.66, 10.03, 19.41], [6.11, 4.87, 19.41], [7.96, 8.83, 20.59], [8.51, 3.67, 20.59], [4.71, 5.45, 20.68], [7.06, 0.3, 20.68], [6.11, 2.01, 20.87], [5.66, 7.17, 20.87], [8.01, 6.15, 21.9], [8.46, 0.99, 21.9], [4.69, 2.7, 22.12], [7.06, 7.87, 22.06], [6.16, 9.65, 22.19], [5.58, 4.49, 22.18], [8.5, 8.5, 23.26], [8.01, 3.27, 23.4], [4.71, 10.29, 23.5], [6.99, 5.11, 23.46], [5.68, 1.84, 23.6], [6.14, 7.03, 23.58], [8.08, 0.65, 24.9], [8.42, 5.79, 24.76], [4.71, 7.45, 24.86], [6.98, 2.51, 24.97], [6.03, 4.14, 25.1], [5.64, 9.3, 25.16], [8.01, 8.27, 25.89], [8.37, 3.25, 26.16], [4.53, 4.79, 26.48], [7.02, 10.0, 26.19], [6.23, 1.44, 26.39], [5.65, 6.58, 26.33], [8.38, 5.64, 27.72], [7.26, 7.25, 27.43], [7.23, 9.34, 28.0], [4.0, 7.51, 43.86], [5.66, 9.23, 42.93], [2.83, 5.79, 42.32], [7.19, 7.51, 41.79], [4.55, 7.51, 41.18], [1.87, 7.51, 40.67], [6.43, 9.22, 39.98], [3.29, 5.79, 39.33], [8.72, 9.23, 38.92], [5.1, 7.51, 38.58], [1.1, 7.51, 38.2], [7.42, 7.51, 37.54], [2.49, 9.23, 36.86], [9.27, 9.23, 36.31], [6.64, 9.22, 35.75], [1.71, 7.51, 35.07], [8.0, 7.52, 34.4], [4.02, 7.52, 34.02], [0.4, 9.22, 33.68], [5.86, 9.24, 33.28], [2.7, 5.81, 32.62], [7.23, 7.57, 31.88], [4.56, 7.58, 31.43], [1.99, 7.41, 30.7], [6.45, 9.33, 29.99], [3.51, 5.43, 29.38], [4.98, 7.52, 28.94], [4.0, 0.63, 43.86], [5.66, 2.35, 42.93], [2.83, 9.23, 42.32], [7.19, 0.63, 41.79], [4.55, 0.63, 41.18], [1.87, 0.63, 40.67], [6.43, 2.35, 39.98], [3.29, 9.23, 39.33], [8.72, 2.35, 38.92], [5.1, 0.63, 38.58], [1.1, 0.64, 38.2], [7.42, 0.64, 37.54], [2.49, 2.36, 36.86], [9.27, 2.35, 36.31], [6.64, 2.35, 35.75], [1.71, 0.64, 35.07], [8.01, 0.62, 34.41], [4.02, 0.62, 34.0], [0.39, 2.35, 33.69], [5.85, 2.32, 33.28], [2.69, 9.22, 32.59], [7.24, 0.58, 31.89], [4.56, 0.62, 31.4], [1.92, 0.72, 30.83], [6.3, 2.31, 30.29], [3.22, 9.32, 29.53], [4.93, 0.68, 28.8], [4.0, 4.07, 43.86], [5.66, 5.79, 42.93], [2.83, 2.35, 42.32], [7.19, 4.07, 41.79], [4.55, 4.07, 41.18], [1.87, 4.07, 40.67], [6.43, 5.79, 39.98], [3.29, 2.35, 39.33], [8.72, 5.79, 38.92], [5.1, 4.07, 38.58], [1.1, 4.07, 38.2], [7.42, 4.07, 37.54], [2.49, 5.79, 36.86], [9.27, 5.79, 36.31], [6.64, 5.79, 35.75], [1.71, 4.07, 35.07], [8.02, 4.07, 34.43], [4.05, 4.08, 34.02], [0.39, 5.8, 33.69], [5.85, 5.82, 33.26], [2.69, 2.37, 32.66], [7.25, 4.06, 31.95], [4.61, 4.06, 31.42], [1.94, 4.09, 30.83], [6.33, 5.77, 30.29], [3.49, 2.55, 29.58], [5.62, 4.02, 28.6]], "largest_force_eV_per_A": 0.079}, "notes_on_the_results": {"warnings": ["MgTa₂O₆'s bare levels, and so the dipole, are those of its partly filled plane, and may be far from a real surface's. So may the line-up, where the crystals hardly bond."]}, "run_times": ["structure search with the learned potential PET-MAD and D3 (261 atoms): 449 s on 16 vCPUs (Intel Xeon).", "r²SCAN+rVV10 potentials and edges of a bulk crystal in our DFT code (18 atoms): 7 s on 16 vCPUs (AMD EPYC).", "HSE06 band edges of a bulk crystal in our DFT code (18 atoms): 15 s on 16 vCPUs (Intel Xeon).", "r²SCAN+rVV10 relaxation of a slab in our DFT code, 3 runs (81 to 261 atoms): 110 to 2,057 s each on 16 vCPUs (AMD EPYC).", "r²SCAN+rVV10 single point of a slab in our DFT code (261 atoms): 390 s on 60 vCPUs (AMD EPYC).", "r²SCAN+rVV10 single point of a slab in our DFT code, 2 runs (81 to 180 atoms): 160 to 319 s each on 16 vCPUs (AMD EPYC)."]}